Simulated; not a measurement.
{"series": "Diffusion of Mo along the Σ5 (001) twist boundary of metals", "what_changes": "the host", "about": "These values are gathered from the members' own records, and the series may have further members that aren't given here. A pair of members is compared in the methods that have both. The methods disagree on it if two put it in opposite orders, each by more than any stated margin, and it's otherwise too close to tell if one is within that margin. Signs are counted likewise. A percentage is null where the mean size is within the margin. Agreement between methods doesn't show that they're right.", "quantities": [{"quantity": "activation energy in the easiest direction, in eV", "methods_and_checks": ["r²SCAN forms and saddles in the DFT code, from a learned potential's search, with the other methods as single points on those structures, scaled to their own lattices. They're at 0 K, with one defect in a small periodic cell. Each activation energy counts from the lowest state in its own cell, so a boundary that binds the mover can have a higher one than the crystal and still carry more. H, B, C, N and O were made to travel only as interstitials. This sort missed its lab check, of activation energies in metals. Differences between guests in one metal were off by 0.41 eV, or 148% of their measured size. Differences between metals' self-diffusion were off by 0.50 eV, or 54% of their measured size. Most guests' measurements are of the triple product, which includes segregation, and were compared with the route's top over the guest in the perfect crystal. The median of three of our higher-energy boundaries stood for a polycrystal. Each was taken in its easiest direction, though a real polycrystal needs the harder ones too."], "members": [{"member": "Rh (fcc)", "r²SCAN": 2.2, "PBEsol": 2.32, "RPBE": 2.02}, {"member": "Ir (fcc)", "r²SCAN": 2.88, "PBEsol": 3.1, "RPBE": 2.72}], "agreement": {"margin": 0.05, "all methods": {"on_each_member's_sign": {"agree": 2, "disagree": 0}, "on_each_pair's_order": {"agree": 1, "disagree": 0}}, "PBEsol against r²SCAN": {"on_each_member's_sign": {"agree": 2, "disagree": 0}, "on_each_pair's_order": {"agree": 1, "disagree": 0}, "mean_difference": 0.17, "mean_absolute_difference_as_percent_of_the_mean_size": 6.7, "mean_absolute_difference_in_changes_between_members_as_percent_of_their_mean_size": 14.7}, "RPBE against r²SCAN": {"on_each_member's_sign": {"agree": 2, "disagree": 0}, "on_each_pair's_order": {"agree": 1, "disagree": 0}, "mean_difference": -0.17, "mean_absolute_difference_as_percent_of_the_mean_size": 6.7, "mean_absolute_difference_in_changes_between_members_as_percent_of_their_mean_size": 2.9}}}, {"quantity": "segregation energy of the lowest state, in eV (negative where it's bound)", "methods_and_checks": ["r²SCAN forms and saddles in the DFT code, from a learned potential's search, with the other methods as single points on those structures, scaled to their own lattices. They're at 0 K, with one defect in a small periodic cell. Each activation energy counts from the lowest state in its own cell, so a boundary that binds the mover can have a higher one than the crystal and still carry more. H, B, C, N and O were made to travel only as interstitials. This sort missed its lab check, of activation energies in metals. Differences between guests in one metal were off by 0.41 eV, or 148% of their measured size. Differences between metals' self-diffusion were off by 0.50 eV, or 54% of their measured size. Most guests' measurements are of the triple product, which includes segregation, and were compared with the route's top over the guest in the perfect crystal. The median of three of our higher-energy boundaries stood for a polycrystal. Each was taken in its easiest direction, though a real polycrystal needs the harder ones too."], "members": [{"member": "Rh (fcc)", "r²SCAN": -0.16, "PBEsol": -0.17, "RPBE": -0.15}, {"member": "Ir (fcc)", "r²SCAN": -0.19, "PBEsol": -0.19, "RPBE": -0.17}], "agreement": {"margin": 0.05, "all methods": {"on_each_member's_sign": {"agree": 2, "disagree": 0}, "on_each_pair's_order": {"agree": 0, "disagree": 0, "too_close_to_tell": 1}}, "PBEsol against r²SCAN": {"on_each_member's_sign": {"agree": 2, "disagree": 0}, "on_each_pair's_order": {"agree": 0, "disagree": 0, "too_close_to_tell": 1}, "mean_difference": -0.005, "mean_absolute_difference_as_percent_of_the_mean_size": 2.9, "mean_absolute_difference_in_changes_between_members_as_percent_of_their_mean_size": null}, "RPBE against r²SCAN": {"on_each_member's_sign": {"agree": 2, "disagree": 0}, "on_each_pair's_order": {"agree": 0, "disagree": 0, "too_close_to_tell": 1}, "mean_difference": 0.015, "mean_absolute_difference_as_percent_of_the_mean_size": 8.6, "mean_absolute_difference_in_changes_between_members_as_percent_of_their_mean_size": null}}}, {"quantity": "activation energy in the easiest direction less the perfect crystal's, in eV", "methods_and_checks": ["r²SCAN forms and saddles in the DFT code, from a learned potential's search, with the other methods as single points on those structures, scaled to their own lattices. They're at 0 K, with one defect in a small periodic cell. Each activation energy counts from the lowest state in its own cell, so a boundary that binds the mover can have a higher one than the crystal and still carry more. H, B, C, N and O were made to travel only as interstitials. This sort missed its lab check, of activation energies in metals. Differences between guests in one metal were off by 0.41 eV, or 148% of their measured size. Differences between metals' self-diffusion were off by 0.50 eV, or 54% of their measured size. Most guests' measurements are of the triple product, which includes segregation, and were compared with the route's top over the guest in the perfect crystal. The median of three of our higher-energy boundaries stood for a polycrystal. Each was taken in its easiest direction, though a real polycrystal needs the harder ones too."], "members": [{"member": "Rh (fcc)", "r²SCAN": -1.73, "PBEsol": -1.91, "RPBE": -1.67}, {"member": "Ir (fcc)", "r²SCAN": -1.75, "PBEsol": -1.86, "RPBE": -1.66}], "agreement": {"margin": 0.05, "all methods": {"on_each_member's_sign": {"agree": 2, "disagree": 0}, "on_each_pair's_order": {"agree": 0, "disagree": 0, "too_close_to_tell": 1}}, "PBEsol against r²SCAN": {"on_each_member's_sign": {"agree": 2, "disagree": 0}, "on_each_pair's_order": {"agree": 0, "disagree": 0, "too_close_to_tell": 1}, "mean_difference": -0.145, "mean_absolute_difference_as_percent_of_the_mean_size": 8.3, "mean_absolute_difference_in_changes_between_members_as_percent_of_their_mean_size": null}, "RPBE against r²SCAN": {"on_each_member's_sign": {"agree": 2, "disagree": 0}, "on_each_pair's_order": {"agree": 0, "disagree": 0, "too_close_to_tell": 1}, "mean_difference": 0.075, "mean_absolute_difference_as_percent_of_the_mean_size": 4.3, "mean_absolute_difference_in_changes_between_members_as_percent_of_their_mean_size": null}}}, {"quantity": "activation energy of that mover's dilute flux in the easiest direction less the perfect crystal's, in eV (with the segregation energy counted)", "methods_and_checks": ["r²SCAN forms and saddles in the DFT code, from a learned potential's search, with the other methods as single points on those structures, scaled to their own lattices. They're at 0 K, with one defect in a small periodic cell. Each activation energy counts from the lowest state in its own cell, so a boundary that binds the mover can have a higher one than the crystal and still carry more. H, B, C, N and O were made to travel only as interstitials. This sort missed its lab check, of activation energies in metals. Differences between guests in one metal were off by 0.41 eV, or 148% of their measured size. Differences between metals' self-diffusion were off by 0.50 eV, or 54% of their measured size. Most guests' measurements are of the triple product, which includes segregation, and were compared with the route's top over the guest in the perfect crystal. The median of three of our higher-energy boundaries stood for a polycrystal. Each was taken in its easiest direction, though a real polycrystal needs the harder ones too."], "members": [{"member": "Rh (fcc)", "r²SCAN": -1.89, "PBEsol": -2.08, "RPBE": -1.81}, {"member": "Ir (fcc)", "r²SCAN": -1.94, "PBEsol": -2.05, "RPBE": -1.83}], "agreement": {"margin": 0.05, "all methods": {"on_each_member's_sign": {"agree": 2, "disagree": 0}, "on_each_pair's_order": {"agree": 0, "disagree": 0, "too_close_to_tell": 1}}, "PBEsol against r²SCAN": {"on_each_member's_sign": {"agree": 2, "disagree": 0}, "on_each_pair's_order": {"agree": 0, "disagree": 0, "too_close_to_tell": 1}, "mean_difference": -0.15, "mean_absolute_difference_as_percent_of_the_mean_size": 7.8, "mean_absolute_difference_in_changes_between_members_as_percent_of_their_mean_size": 160.0}, "RPBE against r²SCAN": {"on_each_member's_sign": {"agree": 2, "disagree": 0}, "on_each_pair's_order": {"agree": 0, "disagree": 0, "too_close_to_tell": 1}, "mean_difference": 0.095, "mean_absolute_difference_as_percent_of_the_mean_size": 5.0, "mean_absolute_difference_in_changes_between_members_as_percent_of_their_mean_size": 60.0}}}]}